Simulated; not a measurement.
{"formula": "LaMo6Te8", "space_group": "R-3", "property": "Bader charges", "method": {"name": "r²SCAN+rVV10, with Bader's analysis of the density", "program": "our DFT code", "known_error": "In our tests on over 100 crystals, our DFT code's and VASP's mean charges of an element differed by 0.01 e in the median, and by about 0.3 e at most, in perchlorates, where our DFT code's match a calculation with all the electrons."}, "notes": ["Sites are numbered by element in the order of the structure's list, and are given only where an element's atoms differ by 0.05 e or more.", "A Bader charge is not an oxidation state: in a salt it's usually smaller, and in an alloy it also counts how the atoms share the space.", "Our own script averages the atoms' charges, and gives any maximum of the density on a bond between two like atoms of a non-metal or metalloid to those atoms.", "Electrons between the atoms, as in an electride, count as an atom's unless the density has a maximum there.", "The values leave out spin–orbit coupling."], "values": {"mean_charges_e": {"La": 1.71, "Mo": 0.57, "Te": -0.64}, "charges_of_unlike_sites_e": {"Te1": -0.58, "Te2": -0.67}, "mean_basin_volumes_Å3": {"La": 23.3, "Mo": 15.5, "Te": 32.6}}, "structure": {"cell": {"a": 10.09, "c": 12.818}, "sites": [["La", "3a", 0, 0, 0], ["Mo", "18f", 0.0113, 0.1593, 0.4132], ["Te", "6c", 0, 0, 0.2417], ["Te", "18f", 0.0032, 0.6385, 0.7495]], "relaxed_in": "r²SCAN+rVV10", "starting_structure": "a guess, made by putting other elements into another crystal's structure, and relaxing or resizing it with learned potentials"}, "ground_state": {"method": "r²SCAN+rVV10", "program": "our DFT code", "energy_above_hull_meV_per_atom": 27, "magnetic_order": "none"}, "notes_on_the_results": {"notes": ["The remaining notes are on the crystal's structure and ground state.", "The ground state's Fermi level lies about 0.2 eV below a gap of about 0.5 eV, with 1 hole between them for every 15 atoms."]}, "run_times": {"this_property": ["Our DFT code, r²SCAN+rVV10 single point with Bader charges (15 atoms, 250 k-points): 36 s on 16 vCPUs (Intel Xeon)."]}}